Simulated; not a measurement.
{"title": "On AlN(0001), with three F for every four top Al atoms, one Al atom takes 2 hfac in exchange for the surface's halide", "sort": "ligand exchange", "series": [{"series": "On fluorides and fluorinated surfaces, a metal atom takes 2 hfac in exchange for the surface's halide", "what_changes": "the surface", "here": "AlN(0001), with three F for every four top Al atoms"}, {"series": "On AlN(0001), with three F for every four top Al atoms, one Al atom takes 2 of an anionic ligand in exchange for the surface's halide", "what_changes": "the ligand", "here": "hfac"}, {"series": "On AlN(0001), with three F for every four top Al atoms, one Al atom takes one hfac after another", "what_changes": "their number", "here": 2}], "method": "The structures were to be converged with r²SCAN+rVV10 on a slab, in the DFT code, after any search for them with a learned potential.", "no_result": "In 144 relaxations, from the site as it was prepared, the potential found no minimum for the Al atom with 2 hfac on it, or for a state on the way to it. Most often a ligand was no longer bonded to the reacting atom.", "run_times": ["r²SCAN+rVV10 relaxation, with the learned potential PET-MAD choosing the steps, 5 runs (152 to 165 atoms): 116 to 744 s each on 16 vCPUs (AMD EPYC, Intel Xeon).", "r²SCAN+rVV10 single point, with a search for lower electronic states, 5 runs (152 to 165 atoms): 185 to 367 s each on 16 vCPUs (AMD EPYC, Intel Xeon).", "search for low forms with the learned potential PET-MAD and D3(BJ), 3 runs (152 to 165 atoms): 2,307 to 5,016 s each on 16 vCPUs (AMD EPYC, Intel Xeon).", "rev-vdW-DF2 single point, with a search for lower electronic states, 2 runs (152 to 165 atoms): 279 to 305 s each on 16 vCPUs (Intel Xeon).", "RPBE single point, with a search for lower electronic states, 2 runs (152 to 165 atoms): 114 to 186 s each on 16 vCPUs (AMD EPYC).", "HSE06-D3(BJ) single point, with a search for lower electronic states, 2 runs (152 to 165 atoms): 786 to 1,761 s each on 16 vCPUs (AMD EPYC, Intel Xeon).", "ωB97M-V single point, with a search for lower electronic states (152 atoms): 5,184 s on 16 vCPUs (Intel Xeon).", "a run of the DFT code that needed more memory (165 atoms): 1,579 s on 16 vCPUs (AMD EPYC).", "ωB97M-V single point, with a search for lower electronic states (165 atoms): 91 s on one H100.", "search for a molecule's low forms with the learned potential OrbMol-v2, 2 runs (2 to 15 atoms): 16 to 82 s each on 8 vCPUs (AMD EPYC).", "r²SCAN+rVV10 relaxation of a molecule in the DFT code, with the learned potential OrbMol-v2 choosing the steps, 2 runs (2 to 15 atoms): 12 to 27 s each on 16 vCPUs (AMD EPYC).", "r²SCAN+rVV10 single point of a molecule in the DFT code, with a search for lower electronic states (15 atoms): 29 s on 16 vCPUs (AMD EPYC).", "rev-vdW-DF2 single point of a molecule in the DFT code, with a search for lower electronic states (15 atoms): 20 s on 16 vCPUs (AMD EPYC).", "RPBE single point of a molecule in the DFT code, with a search for lower electronic states (15 atoms): 13 s on 16 vCPUs (AMD EPYC).", "HSE06-D3(BJ) single point of a molecule in the DFT code, with a search for lower electronic states (15 atoms): 19 s on one H200.", "ωB97M-V single point of a molecule in the DFT code, with a search for lower electronic states (15 atoms): 22 s on one H200.", "r²SCAN+rVV10 single point of a molecule in the DFT code, with a search for lower electronic states (2 atoms): 32 s on 8 vCPUs (AMD EPYC).", "rev-vdW-DF2 single point of a molecule in the DFT code, with a search for lower electronic states (2 atoms): 18 s on 8 vCPUs (AMD EPYC).", "RPBE single point of a molecule in the DFT code, with a search for lower electronic states (2 atoms): 9 s on 8 vCPUs (AMD EPYC).", "HSE06-D3(BJ) single point of a molecule in the DFT code, with a search for lower electronic states (2 atoms): 19 s on 8 vCPUs (AMD EPYC).", "ωB97M-V single point of a molecule in the DFT code, with a search for lower electronic states (2 atoms): 66 s on 8 vCPUs (AMD EPYC)."]}